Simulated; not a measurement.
{"formula": "KRaP", "space_group": "Pnma", "property": "Bader charges", "method": {"name": "r²SCAN+rVV10, with Bader's analysis of the density", "program": "our DFT code", "known_error": "In our tests on over 100 crystals, our DFT code's and VASP's mean charges of an element differed by 0.01 e in the median, and by about 0.3 e at most, in perchlorates, where our DFT code's match a calculation with all the electrons."}, "notes": ["A Bader charge is not an oxidation state: in a salt it's usually smaller, and in an alloy it also counts how the atoms share the space.", "Our own script averages the atoms' charges, and gives any maximum of the density on a bond between two like atoms of a non-metal or metalloid to those atoms.", "The values leave out spin–orbit coupling.", "The remaining notes are on the crystal's structure and ground state.", "Nearly all the compounds of Ra from which the hull is built are copies of like elements' compounds, so a missing competing phase is likelier than usual."], "caution": "The crystal's structure or ground state is in some doubt; see the notes after the results.", "structure": {"cell": {"a": 10.987, "b": 5.501, "c": 7.802}, "sites": [["K", "4c", 0.1051, 0.25, 0.0153], ["Ra", "4c", 0.1398, 0.25, 0.5132], ["P", "4c", 0.3748, 0.25, 0.7739]], "relaxed_in": "r²SCAN+rVV10", "starting_structure": "a guess, made by putting other elements into another crystal's structure, with its cell estimated from like compounds, by learned potentials and a fit to DFT's volumes"}, "values": {"mean_charges_e": {"K": 0.72, "Ra": 1.27, "P": -2.0}, "mean_basin_volumes_Å3": {"K": 24.8, "Ra": 39.6, "P": 53.2}}, "ground_state": {"method": "r²SCAN+rVV10", "program": "our DFT code", "energy_above_hull_meV_per_atom": 0, "magnetic_order": "none"}, "notes_on_the_results": {"notes": ["The remaining notes are on the crystal's structure and ground state.", "At its size, the gap in r²SCAN+rVV10 is typically 20 to 40% too narrow, by our tests, and can be under half the real one."]}, "run_times": {"this_property": ["Our DFT code, r²SCAN+rVV10 single point with Bader charges (12 atoms, 90 k-points): 29 s on 4 vCPUs (AMD EPYC)."]}}